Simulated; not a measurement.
{"material": "P2₁/m Nb₂Se₃(10-1) on F-43m TiNiSn(110)", "family": "metals on semiconductors and insulators", "design": {"substrate": "TiNiSn", "film": "Nb2Se3", "fit": 1}, "method": "One abrupt interface between two stoichiometric slabs in vacuum, at 0 K, with the film strained to the substrate. Indices are on the axes of each space group's standard setting. Each crystal was relaxed beforehand in r²SCAN+rVV10 in VASP. The learned potential PET-MAD ranked its faces and endings, and with D3 chose the arrangement, and but for magnetic metals and some other magnets set the film's thinning and inner displacements and each slab's far face, which DFT holds as they are. r²SCAN+rVV10 in our DFT code (PAW, 480 eV, dipole correction) relaxed up to 6 Å on each side of the interface, and the same atoms of each slab alone, for up to three pairs of endings. The values are those of the pair with the highest work of separation less the cost of its two cuts, which is the potential's less what the bare slabs gain in DFT. Band edges are those of the unstrained bulk crystals in HSE06, plus any spin–orbit shift from r²SCAN in VASP, lined up by the atoms' potentials in each slab's middle, and followed to the interface along any field there.", "check_against_measurements": {"summary": "The barriers were compared with published measurements on 249 pairs, whatever face was measured and with a pair's two barriers related by its measured gap, and were 0.45 eV off for electrons and 0.53 for holes (root mean square), with the largest misses on wide gaps. Their differences between two substrates under one metal beat predicting none, though for electrons only narrowly without the gaps of over 5 eV, but those between two metals on one substrate didn't: they were 0.44 eV off against 0.38, though 70% of those measured at 0.2 eV or more had the right sign. The works were compared with those of 62 pairs, mostly from liquid drops on ceramics or glass and then raised by 28% (the median by which the solid metals' calculated surface energies exceed their liquids' measured surface tensions), and were 0.76 J/m² too high on average, most of all on nitrides, SiC and diamond, and their differences were worse than predicting none (1.04 against 0.54 J/m²). The dipole is unchecked. Where two metals' barriers were calculated to differ by 0.65 eV or more, the measured difference was typically a third of that, so a ranking of metals is the calculation's, and may not hold in real contacts. The 25 electron barriers that were calculated at 0.6 eV or less, with 1.5 eV or more for holes, were 0.5 eV too low on average. About a fifth of the library was added after this comparison: most of its magnets, ordered alloys and semimetals, every crystal of over 24 atoms, and those with Pr, Nd or a noble gas. Eleven electron barriers with those metals, seven of them Cr's, were then 0.77 eV off, or 0.43 without Cr on BN, which was 2.2 eV too low. Three more were stopped unfinished.", "properties": {"electron barrier": {"bar": "missed, with an error in a change of substrate of 0.63 eV, against a bar of 0.40 and 1.31 for predicting no change", "least_change_taken_as_resolved": "0.65 eV"}, "hole barrier": {"bar": "missed, with an error in a change of substrate of 0.80 eV, against a bar of 0.40 and 1.71 for predicting no change", "least_change_taken_as_resolved": "0.8 eV"}}, "failed": {"a barrier's change between two metals on one substrate": "an error of 0.44 eV, against a bar of 0.40 and 0.38 for predicting no change", "work of separation": "an error in a change of 1.04 J/m², against a bar of 0.45 and 0.54 for predicting no change"}}, "known_limit": "Against measurements of liquid metals on crystals with a gap, this method's works of separation did worse than predicting no change. They are those of ideal, clean faces, and can be many times the measured ones, above all on diamond, SiC and nitrides. Our DFT code often warns that a k-mesh, which is shifted off Γ, lacks the crystal's symmetry. For 107 bulk crystals with that warning, the HSE06 gaps were within 0.1 eV of VASP's. Its effect on the slabs is untested.", "warnings": ["Nothing tests how far the two crystals would react in time, or whether this interface could be grown. Other faces, endings or oxygen contents can give very different values."], "caution": "Some of these results are doubtful; see the notes after them.", "substrate": {"formula": "TiNiSn", "space_group": "F-43m", "lattice_lengths_A": [5.893, 5.893, 5.893], "face": "(110)", "cells_in_the_ending": 1, "outer_planes_before_relaxing": "TiNiSn, TiNiSn at 2.1 Å", "on_the_relaxed_bare_face": "each element's outermost atom lies at a depth of 0.0 Å for Sn, 0.3 Å for Ti and 0.3 Å for Ni", "hse06_gap_eV": 0.6, "r2scan_rvv10_gap_without_spin_orbit_coupling_eV": 0.54, "spin_orbit_coupling_included": true, "bare_ionisation_energy_eV": 4.87, "bare_electron_affinity_eV": 4.27}, "film": {"formula": "Nb2Se3", "space_group": "P2_1/m", "lattice_lengths_A": [6.554, 3.453, 9.237], "face": "(10-1)", "cells_in_the_ending": 1, "outer_planes_before_relaxing": "Se₂, NbSe at 0.6 Å, Nb₂ at 1.8 Å, NbSe at 3.1 Å", "on_the_relaxed_bare_face": "each element's outermost atom lies at a depth of 0.0 Å for Se and 1.0 Å for Nb", "note": "The lattice lengths are the unstrained crystal's, and the bare levels the strained film's.", "bare_work_function_eV": 4.82}, "fit": "2 cells of Nb₂Se₃(10-1) on 3 of TiNiSn(110), with [010] along [1-1-2], in 73.7 Å² and 139 atoms; the film is strained by +4.5% and +2.4% in the plane and −2.1% along its normal", "values": {"electron_barrier_eV": -0.05, "hole_barrier_eV": 0.65, "work_of_separation_J_per_m2": 1.51, "shortest_distance_across_A": 2.29, "interface_dipole_eV": 0.6}, "standard_errors": {"electron_barrier_eV": 0.05, "hole_barrier_eV": 0.05, "interface_dipole_eV": 0.05}, "definitions": {"electron_barrier_eV": "The substrate's conduction edge less the Fermi level.", "hole_barrier_eV": "The Fermi level less the substrate's valence edge.", "work_of_separation_J_per_m2": "The energy to part the interface into two relaxed slabs, with the film still strained.", "shortest_distance_across_A": "The shortest distance between an atom of the substrate and one of the film.", "interface_dipole_eV": "How far joining raises the film's levels against the substrate's, from where a common vacuum level puts them.", "standard_errors": "Rough allowances for tied endings, a field in a slab, charge in r²SCAN's bands or a semimetal's gap on the k-mesh. They aren't statistical, and leave out the method's own error."}, "search": ["the learned potential PET-MAD, with D3's dispersion, relaxed 32 placings, and has a work of separation of 1.60 J/m² for this one", "TiNiSn ends, before relaxing and in one cell of its face, in TiNiSn, TiNiSn at 2.1 Å", "Nb₂Se₃ ends, before relaxing and in one cell of its face, in Se₂, NbSe at 0.6 Å, Nb₂ at 1.8 Å, NbSe at 3.1 Å"], "other_endings": [], "bonding": "shortest distance across 2.29 Å (Se–Ni, the film's atom first); contacts within 1.17 times their covalent radii and 0.7 Å of both atoms' shortest: Se–Ni 4.1 per nm² at 2.29–2.53 Å, Se–Ti 9.5 per nm² at 2.63–2.97 Å, Se–Sn 4.1 per nm² at 2.71–3.00 Å, Nb–Ni 1.4 per nm² at 3.05 Å, Nb–Ti 4.1 per nm² at 3.08–3.40 Å, Nb–Sn 2.7 per nm² at 3.28–3.36 Å", "structure": {"cell_A": [[4.167, 5.893, 0.0], [-8.334, 5.893, 0.0], [0.0, 0.0, 46.08]], "symbols": "Ti Ni Sn Ti Ni Sn Ti Ni Sn Ti Ni Sn Ti Ni Sn Ti Ni Sn Ti Ni Sn Ti Ni Sn Ti Ni Sn Ti Ni Sn Ti Ni Sn Ti Ni Sn Ti Ni Sn Ti Ni Sn Ti Ni Sn Ti Ni Sn Ti Ni Sn Ti Ni Sn Ti Ni Sn Ti Ni Sn Ti Ni Sn Ti Ni Sn Ti Ni Sn Ti Ni Sn Ti Ni Sn Ti Ni Sn Ti Ni Sn Ti Ni Sn Ti Ni Sn Ti Ni Sn Ti Ni Sn Ti Ni Sn Ti Ni Sn Se Se Se Nb Nb Nb Nb Se Se Se Se Se Se Nb Nb Nb Nb Se Se Se Se Se Se Nb Nb Nb Nb Se Se Se Se Se Se Nb Nb Nb Nb Se Se Se", "substrate_atoms": 99, "positions_from_the_learned_potential_A": [[-4.17, 5.79, 7.19], [-2.08, 10.25, 7.18], [-4.17, 8.76, 6.91], [-2.08, 8.84, 9.1], [-4.17, 7.36, 9.13], [-2.08, 5.9, 9.17], [-4.17, 5.9, 11.23], [-2.08, 10.31, 11.22], [-4.17, 8.84, 11.2], [-2.08, 8.84, 13.29], [-4.17, 7.37, 13.29], [-2.08, 5.89, 13.29], [-4.17, 5.89, 15.37], [-2.08, 10.31, 15.37], [-4.17, 8.84, 15.37], [-2.08, 8.84, 17.46], [-4.17, 7.37, 17.46], [-2.08, 5.89, 17.46], [-4.17, 5.89, 19.54], [-2.08, 10.31, 19.54], [-4.17, 8.84, 19.54], [-2.08, 8.84, 21.62], [-4.17, 7.37, 21.62], [-2.08, 5.89, 21.62], [-4.18, 5.9, 23.7], [-6.25, 4.44, 23.73], [-4.16, 8.85, 23.67], [-2.13, 8.86, 25.73], [-4.17, 7.37, 25.75], [-2.08, 5.95, 25.73], [-4.06, 6.06, 28.06], [-6.3, 4.58, 28.04], [-4.11, 8.87, 27.79], [-4.17, 11.68, 7.19], [2.08, 4.35, 7.18], [0.0, 2.87, 6.91], [-6.25, 8.84, 9.1], [0.0, 1.46, 9.13], [-6.25, 5.9, 9.17], [0.0, 0.0, 11.23], [2.08, 4.42, 11.22], [-0.0, 2.95, 11.2], [2.08, 2.95, 13.29], [0.0, 1.47, 13.29], [-6.25, 5.89, 13.29], [0.0, 0.0, 15.37], [2.08, 4.42, 15.37], [0.0, 2.95, 15.37], [2.08, 2.95, 17.46], [0.0, 1.47, 17.46], [-6.25, 5.89, 17.46], [0.0, 0.0, 19.54], [2.08, 4.42, 19.54], [0.0, 2.95, 19.54], [2.08, 2.95, 21.62], [0.0, 1.47, 21.62], [-6.25, 5.89, 21.62], [-8.32, 5.89, 23.72], [2.08, 4.43, 23.71], [0.01, 2.94, 23.7], [-6.17, 8.82, 25.73], [0.0, 1.42, 25.76], [-6.22, 5.89, 25.88], [4.08, 5.92, 27.86], [2.12, 4.5, 27.84], [0.02, 3.17, 27.49], [0.0, 5.79, 7.19], [-2.08, 4.35, 7.18], [0.0, 8.76, 6.91], [-2.08, 2.94, 9.1], [0.0, 7.36, 9.13], [2.08, 5.9, 9.17], [0.0, 5.9, 11.23], [-2.08, 4.42, 11.22], [-4.17, 2.95, 11.2], [-2.08, 2.95, 13.29], [-0.0, 7.37, 13.29], [2.08, 5.89, 13.29], [0.0, 5.89, 15.37], [-2.08, 4.42, 15.37], [-4.17, 2.95, 15.37], [-2.08, 2.95, 17.46], [-0.0, 7.37, 17.46], [2.08, 5.89, 17.46], [0.0, 5.89, 19.54], [-2.08, 4.42, 19.54], [-4.17, 2.95, 19.54], [-2.08, 2.95, 21.62], [-0.0, 7.37, 21.62], [2.08, 5.89, 21.62], [0.0, 5.9, 23.68], [-2.08, 4.42, 23.69], [-0.02, 8.85, 23.69], [-2.11, 2.96, 25.68], [-0.02, 7.4, 25.83], [2.03, 5.92, 25.78], [-0.04, 5.99, 28.06], [-2.04, 4.53, 27.72], [-4.2, 3.25, 27.62], [0.91, 5.14, 39.03], [-0.83, 8.58, 39.17], [-4.4, 8.9, 38.75], [3.5, 5.53, 38.29], [0.76, 7.46, 37.56], [-2.32, 7.42, 37.41], [-5.03, 9.35, 36.25], [2.82, 6.01, 35.95], [-0.71, 6.29, 35.82], [-2.33, 9.64, 35.66], [-5.11, 9.41, 33.34], [1.5, 6.85, 33.18], [-1.98, 7.15, 32.94], [-2.39, 9.72, 32.75], [3.34, 5.91, 31.76], [-0.11, 5.59, 31.51], [-2.77, 7.71, 30.54], [-3.16, 10.3, 30.33], [1.75, 4.58, 30.12], [-0.02, 7.85, 30.07], [-1.17, 2.19, 39.03], [-2.92, 5.64, 39.17], [-6.48, 5.95, 38.75], [1.42, 2.58, 38.29], [-1.32, 4.51, 37.56], [-4.4, 4.47, 37.41], [-7.12, 6.4, 36.25], [0.74, 3.06, 35.95], [-2.8, 3.34, 35.82], [-4.41, 6.7, 35.66], [-7.18, 6.44, 33.45], [-0.51, 3.9, 33.35], [-3.99, 4.19, 33.0], [-4.5, 6.7, 32.7], [0.96, 2.61, 31.71], [-1.98, 2.87, 31.56], [-4.8, 4.66, 30.6], [-5.33, 7.19, 30.34], [-0.51, 1.71, 29.83], [-2.15, 5.05, 29.94]], "relaxed_positions_A": [[-4.17, 5.79, 7.19], [-2.08, 10.25, 7.18], [-4.17, 8.76, 6.91], [-2.08, 8.84, 9.1], [-4.17, 7.36, 9.13], [-2.08, 5.9, 9.17], [-4.17, 5.9, 11.23], [-2.08, 10.31, 11.22], [-4.17, 8.84, 11.2], [-2.08, 8.84, 13.29], [-4.17, 7.37, 13.29], [-2.08, 5.89, 13.29], [-4.17, 5.89, 15.37], [-2.08, 10.31, 15.37], [-4.17, 8.84, 15.37], [-2.08, 8.84, 17.46], [-4.17, 7.37, 17.46], [-2.08, 5.89, 17.46], [-4.17, 5.89, 19.54], [-2.08, 10.31, 19.54], [-4.17, 8.84, 19.54], [-2.08, 8.84, 21.62], [-4.17, 7.37, 21.62], [-2.08, 5.89, 21.62], [-4.18, 5.89, 23.71], [-6.25, 4.44, 23.73], [-4.16, 8.85, 23.68], [-2.12, 8.86, 25.77], [-4.15, 7.36, 25.75], [-2.05, 5.94, 25.76], [-4.06, 6.03, 28.01], [-6.28, 4.56, 27.99], [-4.09, 8.82, 27.82], [-4.17, 11.68, 7.19], [2.08, 4.35, 7.18], [0.0, 2.87, 6.91], [-6.25, 8.84, 9.1], [0.0, 1.46, 9.13], [-6.25, 5.9, 9.17], [0.0, 0.0, 11.23], [2.08, 4.42, 11.22], [-0.0, 2.95, 11.2], [2.08, 2.95, 13.29], [0.0, 1.47, 13.29], [-6.25, 5.89, 13.29], [0.0, 0.0, 15.37], [2.08, 4.42, 15.37], [0.0, 2.95, 15.37], [2.08, 2.95, 17.46], [0.0, 1.47, 17.46], [-6.25, 5.89, 17.46], [0.0, 0.0, 19.54], [2.08, 4.42, 19.54], [0.0, 2.95, 19.54], [2.08, 2.95, 21.62], [0.0, 1.47, 21.62], [-6.25, 5.89, 21.62], [-8.33, 5.89, 23.72], [2.09, 4.42, 23.71], [0.01, 2.94, 23.7], [-6.18, 8.81, 25.74], [-0.01, 1.41, 25.76], [-6.23, 5.9, 25.86], [4.08, 5.83, 27.93], [2.1, 4.41, 27.78], [-0.01, 3.09, 27.54], [0.0, 5.79, 7.19], [-2.08, 4.35, 7.18], [0.0, 8.76, 6.91], [-2.08, 2.94, 9.1], [0.0, 7.36, 9.13], [2.08, 5.9, 9.17], [0.0, 5.9, 11.23], [-2.08, 4.42, 11.22], [-4.17, 2.95, 11.2], [-2.08, 2.95, 13.29], [0.0, 7.37, 13.29], [2.08, 5.89, 13.29], [0.0, 5.89, 15.37], [-2.08, 4.42, 15.37], [-4.17, 2.95, 15.37], [-2.08, 2.95, 17.46], [0.0, 7.37, 17.46], [2.08, 5.89, 17.46], [0.0, 5.89, 19.54], [-2.08, 4.42, 19.54], [-4.17, 2.95, 19.54], [-2.08, 2.95, 21.62], [0.0, 7.37, 21.62], [2.08, 5.89, 21.62], [0.0, 5.9, 23.7], [-2.08, 4.42, 23.69], [-0.02, 8.85, 23.7], [-2.11, 2.95, 25.72], [-0.01, 7.42, 25.82], [2.03, 5.91, 25.8], [0.0, 5.89, 28.17], [-2.03, 4.52, 27.75], [-4.17, 3.19, 27.68], [0.9, 5.09, 39.07], [-0.84, 8.53, 39.21], [-4.41, 8.85, 38.78], [3.49, 5.48, 38.32], [0.75, 7.41, 37.6], [-2.33, 7.37, 37.45], [-5.04, 9.3, 36.28], [2.81, 5.96, 35.99], [-0.72, 6.24, 35.86], [-2.34, 9.59, 35.7], [-5.12, 9.36, 33.34], [1.54, 6.81, 33.31], [-1.96, 7.12, 32.97], [-2.42, 9.69, 32.75], [3.23, 5.83, 31.7], [0.04, 5.64, 31.56], [-2.81, 7.67, 30.61], [-3.17, 10.27, 30.28], [1.75, 4.55, 30.04], [-0.04, 7.85, 30.1], [-1.18, 2.14, 39.07], [-2.93, 5.59, 39.21], [-6.49, 5.9, 38.78], [1.41, 2.53, 38.32], [-1.33, 4.46, 37.6], [-4.41, 4.42, 37.45], [-7.13, 6.35, 36.28], [0.72, 3.01, 35.99], [-2.81, 3.29, 35.86], [-4.42, 6.65, 35.7], [-7.2, 6.41, 33.4], [-0.55, 3.88, 33.33], [-4.01, 4.13, 33.02], [-4.52, 6.67, 32.73], [0.98, 2.67, 31.68], [-2.01, 2.72, 31.61], [-4.8, 4.62, 30.65], [-5.34, 7.14, 30.31], [-0.49, 1.71, 29.84], [-2.14, 5.08, 30.01]], "largest_force_eV_per_A": 0.066}, "notes_on_the_results": {"warnings": ["Alone, the slab of TiNiSn has states deep in its gap, as a face that isn't fully reconstructed does. Its bare levels, the dipole and the work may therefore be far from a real surface's, and so may the line-up where the crystals hardly bond.", "A negative barrier's size isn't reliable, since the edges were corrected after the charge had settled, and the k-mesh misses the band's extremum. It means that there is little or no barrier, and that the other is about the gap."]}, "run_times": ["structure search with the learned potential PET-MAD and D3 (139 atoms): 271 s on 16 vCPUs (AMD EPYC).", "r²SCAN+rVV10 potentials and edges of a bulk crystal in our DFT code (3 atoms): 7 s on 16 vCPUs (AMD EPYC).", "HSE06 band edges of a bulk crystal in our DFT code (3 atoms): 9 s on 16 vCPUs (Intel Xeon).", "r²SCAN+rVV10 relaxation of a slab in our DFT code, 3 runs (40 to 139 atoms): 74 to 690 s each on 16 vCPUs (AMD EPYC).", "r²SCAN+rVV10 single point of a slab in our DFT code (139 atoms): 260 s on 60 vCPUs (AMD EPYC).", "r²SCAN+rVV10 single point of a slab in our DFT code, 2 runs (40 to 99 atoms): 49 to 329 s each on 16 vCPUs (AMD EPYC, Intel Xeon)."]}